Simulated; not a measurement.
{"series": "Wet etching by HO₂⁻, keeping its O–O bond, with 3 further water molecules: Si–SiH₃, with OH or SiH₃ on the centre", "what_changes": "the number of SiH₃ groups on the centre", "about": "These values are gathered from the members' own records, and the series may have further members that aren't given here. A pair of members is compared in the methods that have both. The methods disagree on it if two put it in opposite orders, each by more than any stated margin, and it's otherwise too close to tell if one is within that margin. Signs are counted likewise. A percentage is null where the mean size is within the margin. Agreement between methods doesn't show that they're right.", "quantities": [{"quantity": "the free-energy barrier at 25 °C, in kJ/mol, as the largest rise from the separate reactants, their complex or an intermediate", "methods_and_checks": ["Each cluster is a free molecule, whose name gives the bond that breaks after a dash, or as atoms 1 and 2 of its SMILES, and one step's rate isn't a film's etch rate. The functionals' values are def2-TZVPD single points by PySCF 2.15.1, in SMD water unless another continuum is named, on B3LYP-D4's structures, which a learned potential proposed, and with B3LYP-D4's vibrations. Any CCSD(T) is Psi4 1.11's DLPNO, with MP2's correction to the basis limit and ωB97M-V's solvation. The separate reactants are the cluster alone, and the etchant with its waters, each at 1 mol/L but for water, which is pure. Every method's barrier is along the path whose top is the lowest found by ωB97M-V, though it may start from a minimum beside that path, and every method's highest free energy is on that same path, which needn't be the lowest by the other methods. These calculations missed their check against measurements. ωB97M-V's barriers are 13 kJ/mol (17%) off on average for molecules in water, and order 49 of 53 clearly different pairs rightly, but its differences are about as far off as the measured ones are large. Against films' etch rates it's 27 kJ/mol (30%) off for Si, Ge and their compounds, and 44 (54%) too low for metals' oxides. It orders only 24 of 35 clear pairs of films rightly, and wrongly makes nitride faster than silica in dilute HF, and Ge slower than Si in H₂O₂."], "members": [{"member": "Si(OH)₃–SiH₃", "note": "Associative.", "ωB97M-V": 41.8, "PBE0-D3(BJ)": 54.2, "r²SCAN-D4": 53.7, "LC-ωPBE-D3(BJ)": 62.5, "CCSD(T)": 49.5, "ωB97M-V in C-PCM": 35.9}, {"member": "Si(SiH₃)(OH)₂–SiH₃", "note": "Associative.", "ωB97M-V": 25.9, "PBE0-D3(BJ)": 39.6, "r²SCAN-D4": 37.5, "LC-ωPBE-D3(BJ)": 49.8, "CCSD(T)": 32.9, "ωB97M-V in C-PCM": 28.4}, {"member": "Si(SiH₃)₂(OH)–SiH₃", "note": "Associative.", "ωB97M-V": 45.3, "PBE0-D3(BJ)": 61.8, "r²SCAN-D4": 57.4, "LC-ωPBE-D3(BJ)": 69.6, "ωB97M-V in C-PCM": 39.2}], "agreement": {"margin": 4.0, "all methods": {"on_each_member's_sign": {"agree": 3, "disagree": 0}, "on_each_pair's_order": {"agree": 2, "disagree": 0, "too_close_to_tell": 1}}, "PBE0-D3(BJ) against ωB97M-V": {"on_each_member's_sign": {"agree": 3, "disagree": 0}, "on_each_pair's_order": {"agree": 2, "disagree": 0, "too_close_to_tell": 1}, "mean_difference": 14.2, "mean_absolute_difference_as_percent_of_the_mean_size": 37.7, "mean_absolute_difference_in_changes_between_members_as_percent_of_their_mean_size": 21.1}, "r²SCAN-D4 against ωB97M-V": {"on_each_member's_sign": {"agree": 3, "disagree": 0}, "on_each_pair's_order": {"agree": 2, "disagree": 0, "too_close_to_tell": 1}, "mean_difference": 11.9, "mean_absolute_difference_as_percent_of_the_mean_size": 31.5, "mean_absolute_difference_in_changes_between_members_as_percent_of_their_mean_size": 2.6}, "LC-ωPBE-D3(BJ) against ωB97M-V": {"on_each_member's_sign": {"agree": 3, "disagree": 0}, "on_each_pair's_order": {"agree": 2, "disagree": 0, "too_close_to_tell": 1}, "mean_difference": 23.0, "mean_absolute_difference_as_percent_of_the_mean_size": 61.0, "mean_absolute_difference_in_changes_between_members_as_percent_of_their_mean_size": 18.6}, "ωB97M-V in C-PCM against ωB97M-V": {"on_each_member's_sign": {"agree": 3, "disagree": 0}, "on_each_pair's_order": {"agree": 2, "disagree": 0, "too_close_to_tell": 1}, "mean_difference": -3.17, "mean_absolute_difference_as_percent_of_the_mean_size": 12.8, "mean_absolute_difference_in_changes_between_members_as_percent_of_their_mean_size": 44.3}, "CCSD(T) against ωB97M-V": {"on_each_member's_sign": {"agree": 2, "disagree": 0}, "on_each_pair's_order": {"agree": 1, "disagree": 0}, "mean_difference": 7.35, "mean_absolute_difference_as_percent_of_the_mean_size": 21.7, "mean_absolute_difference_in_changes_between_members_as_percent_of_their_mean_size": 4.4}}}, {"quantity": "the path's highest free energy above the separate reactants at 25 °C, in kJ/mol", "methods_and_checks": ["Each cluster is a free molecule, whose name gives the bond that breaks after a dash, or as atoms 1 and 2 of its SMILES, and one step's rate isn't a film's etch rate. The functionals' values are def2-TZVPD single points by PySCF 2.15.1, in SMD water unless another continuum is named, on B3LYP-D4's structures, which a learned potential proposed, and with B3LYP-D4's vibrations. Any CCSD(T) is Psi4 1.11's DLPNO, with MP2's correction to the basis limit and ωB97M-V's solvation. The separate reactants are the cluster alone, and the etchant with its waters, each at 1 mol/L but for water, which is pure. Every method's barrier is along the path whose top is the lowest found by ωB97M-V, though it may start from a minimum beside that path, and every method's highest free energy is on that same path, which needn't be the lowest by the other methods. These calculations missed their check against measurements. ωB97M-V's barriers are 13 kJ/mol (17%) off on average for molecules in water, and order 49 of 53 clearly different pairs rightly, but its differences are about as far off as the measured ones are large. Against films' etch rates it's 27 kJ/mol (30%) off for Si, Ge and their compounds, and 44 (54%) too low for metals' oxides. It orders only 24 of 35 clear pairs of films rightly, and wrongly makes nitride faster than silica in dilute HF, and Ge slower than Si in H₂O₂."], "members": [{"member": "Si(OH)₃–SiH₃", "ωB97M-V": 38.6, "PBE0-D3(BJ)": 45.9, "r²SCAN-D4": 42.4, "LC-ωPBE-D3(BJ)": 62.3, "CCSD(T)": 47.3, "ωB97M-V in C-PCM": 26.8}, {"member": "Si(SiH₃)(OH)₂–SiH₃", "ωB97M-V": 25.5, "PBE0-D3(BJ)": 33.6, "r²SCAN-D4": 27.6, "LC-ωPBE-D3(BJ)": 49.8, "CCSD(T)": 32.9, "ωB97M-V in C-PCM": 21.1}, {"member": "Si(SiH₃)₂(OH)–SiH₃", "ωB97M-V": 44.0, "PBE0-D3(BJ)": 55.3, "r²SCAN-D4": 48.2, "LC-ωPBE-D3(BJ)": 69.6, "ωB97M-V in C-PCM": 32.7}], "agreement": {"margin": 4.0, "all methods": {"on_each_member's_sign": {"agree": 3, "disagree": 0}, "on_each_pair's_order": {"agree": 3, "disagree": 0}}, "PBE0-D3(BJ) against ωB97M-V": {"on_each_member's_sign": {"agree": 3, "disagree": 0}, "on_each_pair's_order": {"agree": 3, "disagree": 0}, "mean_difference": 8.9, "mean_absolute_difference_as_percent_of_the_mean_size": 24.7, "mean_absolute_difference_in_changes_between_members_as_percent_of_their_mean_size": 21.6}, "r²SCAN-D4 against ωB97M-V": {"on_each_member's_sign": {"agree": 3, "disagree": 0}, "on_each_pair's_order": {"agree": 3, "disagree": 0}, "mean_difference": 3.37, "mean_absolute_difference_as_percent_of_the_mean_size": 9.3, "mean_absolute_difference_in_changes_between_members_as_percent_of_their_mean_size": 11.4}, "LC-ωPBE-D3(BJ) against ωB97M-V": {"on_each_member's_sign": {"agree": 3, "disagree": 0}, "on_each_pair's_order": {"agree": 3, "disagree": 0}, "mean_difference": 24.5, "mean_absolute_difference_as_percent_of_the_mean_size": 68.1, "mean_absolute_difference_in_changes_between_members_as_percent_of_their_mean_size": 10.3}, "ωB97M-V in C-PCM against ωB97M-V": {"on_each_member's_sign": {"agree": 3, "disagree": 0}, "on_each_pair's_order": {"agree": 3, "disagree": 0}, "mean_difference": -9.17, "mean_absolute_difference_as_percent_of_the_mean_size": 25.4, "mean_absolute_difference_in_changes_between_members_as_percent_of_their_mean_size": 40.0}, "CCSD(T) against ωB97M-V": {"on_each_member's_sign": {"agree": 2, "disagree": 0}, "on_each_pair's_order": {"agree": 1, "disagree": 0}, "mean_difference": 8.05, "mean_absolute_difference_as_percent_of_the_mean_size": 25.1, "mean_absolute_difference_in_changes_between_members_as_percent_of_their_mean_size": 9.9}}}]}